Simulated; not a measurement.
{"property": "how strain changes a point defect's energies", "host": "cuprite Cu2O", "formula": "Cu2O", "defect": "Cl on a site of O paired with a vacancy of Cu", "symbol": "Cl_O–v_Cu", "method": "Plane-wave PAW DFT, in a supercell of 120 sites with one k-point away from Γ, Gaussian smearing of 0.01 eV and no symmetry, at 0 K and without vibrations, dispersion or spin–orbit coupling. Each charge starts from its own lowest site, structure and spin, which a search of many sites, rebonded shapes and random moves had found in r²SCAN and HSE06, without strain and with an older build. HSE06 relaxed the atoms to 0.005 eV/Å without strain, and to 0.01 at each strain of the series. DD-r²SCAN and r²SCAN each moved the atoms again, without strain. Each method has its own lattice and elastic constants, and its cutoff's middle is 510 eV in HSE06, 570 eV in DD-r²SCAN and 570 eV in r²SCAN. DD-r²SCAN is a dielectric-dependent global hybrid on r²SCAN, whose 12.1% of exact exchange is the inverse of r²SCAN's optical permittivity. Each relaxed cell was searched for lower electronic states, with an open shell's net spin held. A strained one starts from the unstrained structure and magnetic order, so another form may come lower under strain. Dipoles come from the stress less the perfect supercell's, averaged over the defect's own symmetry. Charged formation energies have Kumagai and Oba's correction, with r²SCAN's static permittivity and its slope in the strain. Their dipoles take the band edge's own slope, in place of the program's estimated offset.", "known_error": "Against measurements, and as a share of their mean size, HSE06 missed the volumes of 12 dopants in Si, Ge, GaAs and diamond by 20% on average, the pressure shifts of 16 levels in Si, Ge, GaAs and InP by 19%, and the traceless dipoles of 6 defects in Si and diamond by 26%, with every clear sign right. Most of those levels' shifts are largely the band's own. No other host was checked, and so no oxide or nitride.", "definitions": "Strain and stress are positive in tension. The conventional cell's a lies along x and its b in the plane of x and y, and tensors are listed as xx, yy, zz, yz, xz and xy. The elastic dipole is minus the formation energy's slope in the strain, with the atoms' chemical potentials fixed. The relaxation volume is that energy's slope in the pressure, where 1 Å³ is 6.24 meV/GPa. It's the crystal's change of volume at a fixed number of sites. An atom's listed neighbours are only its nearest, and may leave out bonds that are over about a tenth longer. So these volumes and the series leave out the new site that a vacancy's atom may take elsewhere, which its formation volume and enthalpy would include. A charged defect's values depend on where its electrons go, and have the Fermi level tied to the valence band's top unless they name the conduction band. Where a strain splits either edge, dipoles and slopes take its mean, while the series takes the highest valence state and the lowest conduction one. Under biaxial strain the crystal is a film on the named plane with a free face, and under uniaxial stress a bar along the named direction with free sides, both by linear elasticity. Slopes are for the printed orientation under each equivalent plane or direction. The series takes at each sign the one that lowers the energy most, as if the defect could turn. Each charge is oriented and turned by itself, so the difference of two charges' printed slopes needn't be a level's. The values hold only for the printed form and its copies under the host's symmetry. Any form on an unlike site or along an unlike bond wasn't strained, though it can lie close in energy and have slopes of the other sign.", "notes": ["All the methods share a supercell and k-point that needn't have the host's symmetry. Where an unpaired electron has nearly equal orbitals to choose from, that can pick one or turn the dipole."], "host_crystal": {"space_group": "Pn-3m", "a_b_c_Å": {"HSE06": [4.282, 4.282, 4.282], "DD-r²SCAN": [4.249, 4.249, 4.249], "r²SCAN": [4.247, 4.247, 4.247]}, "volume_per_atom_Å3": {"HSE06": 13.08, "DD-r²SCAN": 12.78, "r²SCAN": 12.77}, "bulk_modulus_GPa": {"HSE06": 114, "DD-r²SCAN": 126, "r²SCAN": 128}, "elastic_constants_in_HSE06_GPa": {"C11": 127, "C12": 108, "C44": 13}, "band_gap_eV": {"HSE06": 1.97, "DD-r²SCAN": 1.83, "r²SCAN": 0.79}, "gap_under_pressure_meV_per_GPa": {"HSE06": 23.9, "DD-r²SCAN": 20.7, "r²SCAN": 18.2}, "dipole_to_add_per_unit_charge_for_the_conduction_band_in_HSE06_eV": [2.7, 2.7, 2.7, 0.0, 0.0, 0.0]}, "states": [{"charge": 0, "net_spin_μB": 0, "structure_in_HSE06": {"point_group_within_0.1_Å": "3m", "in_words": "One Cl has 3 Cu at 2.16 Å, and lies 0.44 Å from a site of O, which in the perfect crystal has 4 neighbours at a mean 1.85 Å. A site of Cu, which in the perfect crystal has 2 neighbours at a mean 1.85 Å, is empty, with 1 Cl at 1.41 Å and 1 O at 1.82 Å from its middle.", "nearest_atoms_Å": ["Cl 0.41 0.41 0.41", "O -1.46 -1.44 -1.48", "Cu -0.58 1.76 1.77", "Cu 1.76 1.77 -0.58", "Cu 1.77 -0.58 1.76"]}, "Bader_charges_and_volumes_in_HSE06": "Cl -0.53 e and 21.1 Å³; the perfect host's Cu +0.58 e and 14.2 Å³; the perfect host's O -1.16 e and 10.9 Å³", "elastic_dipole_eV": {"HSE06": [3.2, 3.2, 3.2, -0.3, -0.3, -0.3], "DD-r²SCAN": [1.2, 1.2, 1.2, -0.3, -0.3, -0.3], "r²SCAN": [-0.2, -0.2, -0.2, -0.2, -0.2, -0.2]}, "relaxation_volume_Å3": {"HSE06": 4.5, "DD-r²SCAN": 1.5, "r²SCAN": -0.3}, "slopes_of_the_formation_energy": {"meV_per_%_of_biaxial_strain": {"(0 0 1), (0 1 0), (1 0 0)": {"HSE06": -10, "DD-r²SCAN": -3, "r²SCAN": 1}}, "meV_per_%_of_strain_under_uniaxial_stress": {"[1 1 0], [1 0 1], [0 1 1]": {"HSE06": 0, "DD-r²SCAN": 3, "r²SCAN": 3}, "[1 0 -1], [1 -1 0], [0 1 -1]": {"HSE06": -7, "DD-r²SCAN": -5, "r²SCAN": -3}}}}, {"charge": -1, "net_spin_μB": 1, "structure_in_HSE06": {"point_group_within_0.04_Å": "m", "in_words": "One Cl lies between the sites, with 3 Cu at 2.41 to 2.43 Å. A site of Cu, which in the perfect crystal has 2 neighbours at a mean 1.85 Å, is empty, with 1 O at 2.12 Å from its middle. A site of O, which in the perfect crystal has 4 neighbours at a mean 1.85 Å, is empty, with 3 Cu at 1.76 to 1.77 Å from its middle. The host's other largest moves are Cu by 0.48 Å, Cu by 0.48 Å and Cu by 0.48 Å. The largest moments, in μB, are 0.11 on Cl.", "nearest_atoms_Å": ["Cl -0.01 0.01 0.00", "Cu -0.07 1.70 1.71", "Cu 1.71 1.70 -0.07", "Cu 1.71 -0.08 1.71", "O -1.72 -1.81 -1.73"]}, "Bader_charges_and_volumes_in_HSE06": "Cl -0.61 e and 23.0 Å³", "elastic_dipole_eV": {"HSE06": [-3.4, -3.3, -3.4, 1.1, 1.0, 1.1], "DD-r²SCAN": [-5.2, -5.0, -5.2, 0.9, 0.8, 0.9], "r²SCAN": [-5.8, -5.6, -5.9, 0.8, 0.7, 0.8]}, "relaxation_volume_Å3": {"HSE06": -4.8, "DD-r²SCAN": -6.5, "r²SCAN": -7.2}, "relaxation_volume_with_the_Fermi_level_at_the_conduction_band_Å3": {"HSE06": -8.6, "DD-r²SCAN": -9.8, "r²SCAN": -10.1}, "slopes_of_the_formation_energy": {"meV_per_%_of_biaxial_strain": {"(0 0 1), (1 0 0)": {"HSE06": 9, "DD-r²SCAN": 11, "r²SCAN": 12}, "(0 1 0)": {"HSE06": 13, "DD-r²SCAN": 16, "r²SCAN": 19}}, "meV_per_%_of_strain_under_uniaxial_stress": {"[1 1 0], [0 1 1]": {"HSE06": -12, "DD-r²SCAN": -10, "r²SCAN": -10}, "[1 0 1]": {"HSE06": -9, "DD-r²SCAN": -7, "r²SCAN": -7}, "[1 0 -1], [1 -1 0], [0 1 -1]": {"HSE06": 18, "DD-r²SCAN": 16, "r²SCAN": 15}}}}], "levels": [{"transition": "(0/-1)", "notes": ["In HSE06 it lies outside the gap."], "above_the_valence_band_eV": {"HSE06": 2.06, "DD-r²SCAN": 1.63, "r²SCAN": 0.78}, "growth_of_its_distance_from_the_valence_band_meV_per_GPa": {"HSE06": -58, "DD-r²SCAN": -50, "r²SCAN": -43}, "growth_of_its_distance_from_the_conduction_band_meV_per_GPa": {"HSE06": 82, "DD-r²SCAN": 71, "r²SCAN": 61}}], "agreement_of_the_methods": "Each of the defect's volumes and slopes has 3 methods. Of the 11 that aren't close to zero, they differ on the sign of 2 (the volume of the charge 0 and the biaxial slope for the charge 0 on (0 0 1)), and their range is a median 25% of the largest size. They agree on the order of the charges' volumes.", "series_in_HSE06": {"hydrostatic_pressure": {"volume_change_%": [-1.5, 0.0, 1.5], "pressure_GPa": [1.77, 0.0, -1.64], "band_gap_eV": [2.007, 1.966, 1.925], "charge_0": {"change_in_formation_energy_meV": [34, 0, -62], "mean_distance_from_Cl_to_its_3_nearest_Cu_Å": [2.152, 2.162, 2.17], "mean_distance_from_an_empty_site_of_Cu_to_its_neighbours_Å": [1.534, 1.616, 1.709]}, "charge_-1": {"change_in_formation_energy_meV": [-60, 0, 39], "mean_distance_from_Cl_to_its_3_nearest_Cu_Å": [2.412, 2.418, 2.421], "mean_distance_from_an_empty_site_of_Cu_to_its_neighbours_less_any_that_has_left_its_site_Å": [2.057, 2.118, 2.18]}, "(0/-1)_above_the_valence_band_eV": [1.963, 2.057, 2.158], "notes": ["At 0 and +1.5%, (0/-1) lies in the conduction band, so the charge -1 isn't stable in the gap there, though the supercell holds it."]}, "biaxial_strain_on_(0 0 1)_unless_another_is_named": {"strain_%": [-2.0, -1.0, 0.0, 1.0, 2.0], "stress_GPa": [-1.04, -0.52, 0.0, 0.51, 1.02], "volume_change_per_unit_strain": 0.3, "band_gap_eV": [1.921, 1.945, 1.966, 1.904, 1.847], "rise_of_the_valence_top_beyond_its_mean_slope_meV": [54, 27, 0, 51, 96], "charge_0": {"change_in_formation_energy_meV": [10, 7, 0, -11, -27], "mean_distance_from_Cl_to_its_3_nearest_Cu_Å": [2.159, 2.16, 2.162, 2.163, 2.166], "mean_distance_from_an_empty_site_of_Cu_to_its_neighbours_Å": [1.586, 1.599, 1.616, 1.635, 1.657]}, "charge_-1": {"plane": ["(0 1 0)", "(0 1 0)", null, "(0 0 1)", "(0 0 1)"], "change_in_formation_energy_meV": [-86, -42, 0, -45, -84], "mean_distance_from_Cl_to_its_3_nearest_Cu_Å": [2.416, 2.417, 2.418, 2.419, 2.419], "mean_distance_from_an_empty_site_of_Cu_to_its_neighbours_less_any_that_has_left_its_site_Å": [2.096, 2.107, 2.118, 2.131, 2.144]}, "(0/-1)_above_the_valence_band_eV": [1.961, 2.008, 2.057, 2.024, 2.0], "notes": ["At -2%, -1%, 0, +1% and +2%, (0/-1) lies in the conduction band, so the charge -1 isn't stable in the gap there, though the supercell holds it."]}, "uniaxial_stress_along_[1 1 0]_unless_another_is_named": {"strain_%": [-1.0, 0.0, 1.0], "stress_GPa": [-0.35, 0.0, 0.35], "volume_change_per_unit_strain": 0.1, "band_gap_eV": [1.945, 1.966, 1.945], "rise_of_the_valence_top_beyond_its_mean_slope_meV": [23, 0, 17], "charge_0": {"direction": ["[1 1 0]", null, "[1 0 -1]"], "change_in_formation_energy_meV": [-1, 0, -7], "mean_distance_from_Cl_to_its_3_nearest_Cu_Å": [2.161, 2.162, 2.162], "mean_distance_from_an_empty_site_of_Cu_to_its_neighbours_Å": [1.604, 1.616, 1.617]}, "charge_-1": {"direction": ["[1 0 -1]", null, "[1 1 0]"], "change_in_formation_energy_meV": [-40, 0, -28], "mean_distance_from_Cl_to_its_3_nearest_Cu_Å": [2.42, 2.418, 2.421], "mean_distance_from_an_empty_site_of_Cu_to_its_neighbours_less_any_that_has_left_its_site_Å": [2.106, 2.118, 2.117]}, "(0/-1)_above_the_valence_band_eV": [2.019, 2.057, 2.036], "notes": ["At -1%, 0 and +1%, (0/-1) lies in the conduction band, so the charge -1 isn't stable in the gap there, though the supercell holds it."]}}, "run_times": ["HSE06 relaxation and search for lower states of the perfect supercell, in the DFT code (120 atoms): 37 s on one H200.", "HSE06 relaxation and search for lower states, in the DFT code, 2 runs (119 atoms): 40 to 57 s each on one H100.", "HSE06 relaxations and searches for lower states under strain of the perfect supercell, in the DFT code, 4 runs (120 atoms): 63 to 123 s each on one H200.", "HSE06 relaxations and searches for lower states under strain, in the DFT code, 2 runs (119 atoms): 215 to 252 s each on one H100.", "HSE06 relaxations and searches for lower states under strain of the perfect supercell, in the DFT code (120 atoms): 118 s on one H100.", "DD-r²SCAN relaxation and search for lower states of the perfect supercell, in the DFT code (120 atoms): 50 s on one H100.", "DD-r²SCAN relaxation and search for lower states, in the DFT code, 2 runs (119 atoms): 48 to 108 s each on one H100.", "r²SCAN relaxation and search for lower states of the perfect supercell, in the DFT code (120 atoms): 319 s on 8 vCPUs (AMD EPYC).", "r²SCAN relaxation and search for lower states, in the DFT code, 2 runs (119 atoms): 626 to 937 s each on 8 vCPUs (Intel Xeon)."]}